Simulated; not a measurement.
{"formula": "Ca10(AsO4)6Se", "space_group": "P-3", "property": "orbital make-up of the electronic states", "method": {"name": "r²SCAN, with Löwdin's projections of the states", "program": "our DFT code", "known_error": "In our tests on 61 crystals, our DFT code and VASP agreed within 0.05 eV on a centre and 1 point on a share nine times in ten, but another choice of orbitals often changes a share by 10 to 60% of itself, and typically moves a centre by 0.1 eV, or by 0.3 for an early metal's d and 0.7 for a metal's p."}, "notes": ["Our DFT code projects the states on free atoms' orbitals, made orthogonal by Löwdin's method, and our own script averages over energy, so counts and shares are approximate.", "A shell's centre is the mean energy of the middle 80% of its filled states, over all its element's atoms, and its marks are the means around their 10% and 90% points. Its count includes its share of the bonds, so a formally empty shell has one too.", "What a shell has below the lowest energy that is counted, as in the 2s bands of N, O and F, is left out, so its count can be short.", "Energies are from the valence-band top, and states are counted down to −12 eV, or −17 for As 4s. A shell may have gaps between its marks, so its centre is a mean and needn't be a level. Weight in a distant band can pull a mark far out, and the centre too.", "The shares of the highest filled and the lowest empty state are means over any states that are degenerate with them. Those within 0.3 eV can differ, since a flatter band nearby can outweigh that state.", "The empty d shell of Ca is projected on for the shares, and not for the counts.", "The d shell of Ca is wide enough to take in part of the neighbours' states, so its weight in the filled states can be too high.", "These states are calculated without spin–orbit coupling, which would split Se 4p.", "The remaining notes are on the crystal's structure and ground state.", "The gap in r²SCAN is typically 20 to 30% too narrow, by our tests."], "caution": "Some of these results are doubtful; see the notes after them.", "structure": {"cell": {"a": 9.757, "c": 6.983}, "sites": [["Ca", "2d", "1/3", "2/3", 0.0012], ["Ca", "2d", "1/3", "2/3", 0.4845], ["Ca", "6g", 0.019, 0.2628, 0.2588], ["As", "6g", 0.025, 0.3995, 0.7513], ["O", "6g", 0.0712, 0.2932, 0.5997], ["O", "6g", 0.1005, 0.402, 0.9683], ["O", "6g", 0.1158, 0.5932, 0.6871], ["O", "6g", 0.1742, 0.688, 0.252], ["Se", "1a", 0, 0, 0]], "relaxed_in": "r²SCAN", "starting_structure": "a guess, made by putting other elements into another crystal's structure, and relaxing or resizing it with learned potentials"}, "values": {"filled_shells": {"As 4s": {"electrons_per_atom": 0.5, "centre_eV": -8.99, "lower_mark_eV": -9.2, "upper_mark_eV": -8.8}, "As 4p": {"electrons_per_atom": 1.2, "centre_eV": -5.56, "lower_mark_eV": -6.0, "upper_mark_eV": -4.5}, "O 2p": {"electrons_per_atom": 5.1, "centre_eV": -3.26, "lower_mark_eV": -6.2, "upper_mark_eV": -1.8}, "Se 4p": {"electrons_per_atom": 5.4, "centre_eV": -0.19, "lower_mark_eV": -1.2, "upper_mark_eV": 0.0}}, "shares_within_0.3_eV_of_the_valence_band_top_percent": {"Se 4p": 76, "O 2p": 11, "Ca 3d": 8, "the rest": 4}, "shares_within_0.3_eV_of_the_conduction_band_bottom_percent": {"O 2p": 15, "As 4s": 12, "Ca 3d": 6, "As 4p": 1, "the rest": 66}, "shares_of_the_highest_filled_state_percent": {"Se 4p": 77, "O 2p": 13, "Ca 3d": 7, "the rest": 3}, "shares_of_the_lowest_empty_state_percent": {"O 2p": 12, "As 4s": 11, "Ca 3d": 5, "the rest": 70}}, "ground_state": {"method": "r²SCAN", "program": "our DFT code", "energy_above_hull_meV_per_atom": 0, "magnetic_order": "none"}, "notes_on_the_results": {"notes": ["The rest of the states lies in shells that aren't named, such as most elements' outer s, or in no orbital, as between the atoms. At the conduction-band bottom it is so large that the named shells are a poor description. Most metals' empty p shells aren't projected on, so their neighbours' counts and shares take in part of that weight."]}, "run_times": {"this_property": ["Our DFT code, r²SCAN single point with density of states, 2 runs (41 atoms, 36 k-points, 392-point k-mesh for the density of states): 57 to 76 s each on 16 vCPUs (AMD EPYC).", "Of these, the runs added for the analysis of the shells (methods run: r²SCAN) used 15 vCPU-minutes.", "Of these, the runs added for the analysis of the band edges (methods run: r²SCAN) used 20 vCPU-minutes.", "A calculation may also rest on runs that weren't added for it."]}}